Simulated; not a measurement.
{"series": "The ideal strength of fcc crystals in biaxial tension in (1 0 0)", "what_changes": "the crystal", "about": "These values are gathered from the members' own records, and the series may have further members that aren't given here. A pair of members is compared in the methods that have both. The methods disagree on it if two put it in opposite orders, each by more than any stated margin, and it's otherwise too close to tell if one is within that margin. Signs are counted likewise. A percentage is null where the mean size is within the margin. Agreement between methods doesn't show that they're right.", "quantities": [{"quantity": "the peak stress, in GPa", "methods_and_checks": ["The ideal strength is the first peak of the true stress against the engineering strain, along a path that keeps the cell's periodicity and the symmetry that the load leaves. It is an upper bound for a crystal with no defects, and real ones usually fail far below it. Each functional followed its own path in VASP 6.6.1 (a patched build). Values of this sort haven't been checked against measurements."], "members": [{"member": "fcc Al", "r2SCAN": 7.55, "PBEsol": 6.37, "RPBE": 5.94}, {"member": "fcc Cu", "r2SCAN": 3.48, "PBEsol": 3.73, "RPBE": 2.94}, {"member": "fcc Ru", "note": "In r²SCAN the path becomes unstable at about 5.3% strain and 22.9 GPa, which is 65% of its highest stress, by a soft phonon at q = (0, 1, 0). Beyond that the crystal would leave this path. It may fail there, or turn into a less symmetric form that carries more, which wasn't followed. At the highest stress, r²SCAN has a state with moments of up to 0.54 μB that is 23.4 meV an atom lower. On the same structure its stress is about 26.2 GPa, against 35.0 without spin.", "r2SCAN": 35.0, "PBEsol": 36.1, "RPBE": 31.2}, {"member": "fcc Rh", "note": "In r²SCAN the path becomes unstable at about 7.2% strain and 21.7 GPa, which is 92% of its highest stress, by a soft phonon at q = (0, 1, 0). Beyond that the crystal would leave this path. It may fail there, or turn into a less symmetric form that carries more, which wasn't followed. At the highest stress, r²SCAN has a state with moments of up to 0.79 μB that is 16.2 meV an atom lower. On the same structure its stress is about 17.4 GPa, against 23.5 without spin.", "r2SCAN": 23.5, "PBEsol": 25.3, "RPBE": 20.5}, {"member": "fcc Ir", "note": "In r²SCAN the path becomes unstable at about 6.0% strain and 30.1 GPa, which is 76% of its highest stress, by a soft phonon at q = (0, 1, 0). Beyond that the crystal would leave this path. It may fail there, or turn into a less symmetric form that carries more, which wasn't followed.", "r2SCAN": 39.5, "PBEsol": 39.8, "RPBE": 34.5}], "agreement": {"margin": 0.2, "all methods": {"on_each_member's_sign": {"agree": 5, "disagree": 0}, "on_each_pair's_order": {"agree": 10, "disagree": 0}}, "PBEsol against r2SCAN": {"on_each_member's_sign": {"agree": 5, "disagree": 0}, "on_each_pair's_order": {"agree": 10, "disagree": 0}, "mean_difference": 0.454, "mean_absolute_difference_as_percent_of_the_mean_size": 4.2, "mean_absolute_difference_in_changes_between_members_as_percent_of_their_mean_size": 6.8}, "RPBE against r2SCAN": {"on_each_member's_sign": {"agree": 5, "disagree": 0}, "on_each_pair's_order": {"agree": 10, "disagree": 0}, "mean_difference": -2.79, "mean_absolute_difference_as_percent_of_the_mean_size": 12.8, "mean_absolute_difference_in_changes_between_members_as_percent_of_their_mean_size": 11.2}}}, {"quantity": "the strain at the peak, in per cent", "methods_and_checks": ["The ideal strength is the first peak of the true stress against the engineering strain, along a path that keeps the cell's periodicity and the symmetry that the load leaves. It is an upper bound for a crystal with no defects, and real ones usually fail far below it. Each functional followed its own path in VASP 6.6.1 (a patched build). Values of this sort haven't been checked against measurements."], "members": [{"member": "fcc Al", "r2SCAN": 9.0, "PBEsol": 9.0, "RPBE": 8.7}, {"member": "fcc Cu", "r2SCAN": 5.0, "PBEsol": 5.0, "RPBE": 5.0}, {"member": "fcc Ru", "note": "In r²SCAN the path becomes unstable at about 5.3% strain and 22.9 GPa, which is 65% of its highest stress, by a soft phonon at q = (0, 1, 0). Beyond that the crystal would leave this path. It may fail there, or turn into a less symmetric form that carries more, which wasn't followed. At the highest stress, r²SCAN has a state with moments of up to 0.54 μB that is 23.4 meV an atom lower. On the same structure its stress is about 26.2 GPa, against 35.0 without spin.", "r2SCAN": 11.3, "PBEsol": 11.3, "RPBE": 11.4}, {"member": "fcc Rh", "note": "In r²SCAN the path becomes unstable at about 7.2% strain and 21.7 GPa, which is 92% of its highest stress, by a soft phonon at q = (0, 1, 0). Beyond that the crystal would leave this path. It may fail there, or turn into a less symmetric form that carries more, which wasn't followed. At the highest stress, r²SCAN has a state with moments of up to 0.79 μB that is 16.2 meV an atom lower. On the same structure its stress is about 17.4 GPa, against 23.5 without spin.", "r2SCAN": 9.3, "PBEsol": 9.5, "RPBE": 9.4}, {"member": "fcc Ir", "note": "In r²SCAN the path becomes unstable at about 6.0% strain and 30.1 GPa, which is 76% of its highest stress, by a soft phonon at q = (0, 1, 0). Beyond that the crystal would leave this path. It may fail there, or turn into a less symmetric form that carries more, which wasn't followed.", "r2SCAN": 11.2, "PBEsol": 11.1, "RPBE": 11.1}], "agreement": {"margin": 2.0, "all methods": {"on_each_member's_sign": {"agree": 5, "disagree": 0}, "on_each_pair's_order": {"agree": 6, "disagree": 0, "too_close_to_tell": 4}}, "PBEsol against r2SCAN": {"on_each_member's_sign": {"agree": 5, "disagree": 0}, "on_each_pair's_order": {"agree": 6, "disagree": 0, "too_close_to_tell": 4}, "mean_difference": 0.02, "mean_absolute_difference_as_percent_of_the_mean_size": 0.7, "mean_absolute_difference_in_changes_between_members_as_percent_of_their_mean_size": 4.1}, "RPBE against r2SCAN": {"on_each_member's_sign": {"agree": 5, "disagree": 0}, "on_each_pair's_order": {"agree": 6, "disagree": 0, "too_close_to_tell": 4}, "mean_difference": -0.04, "mean_absolute_difference_as_percent_of_the_mean_size": 1.3, "mean_absolute_difference_in_changes_between_members_as_percent_of_their_mean_size": 6.8}}}]}